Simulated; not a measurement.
{"material": "F-43m GaSb(100) on Cmce Ba₂PdF₆(100)", "family": "junctions of semiconductors and insulators", "design": {"substrate": "Ba2PdF6", "film": "GaSb", "fit": 1}, "method": "One abrupt interface between two stoichiometric slabs in vacuum, at 0 K, with the film strained to the substrate. Indices are on the axes of each space group's standard setting. Each crystal was relaxed beforehand in r²SCAN+rVV10 in VASP. The learned potential PET-MAD ranked its faces and endings, and with D3 chose the arrangement, and but for magnetic metals and some other magnets set the film's thinning and inner displacements and each slab's far face, which DFT holds as they are. r²SCAN+rVV10 in our DFT code (PAW, 480 eV, dipole correction) relaxed up to 6 Å on each side of the interface, and the same atoms of each slab alone, for up to three pairs of endings. The values are those of the pair with the highest work of separation less the cost of its two cuts, which is the potential's less what the bare slabs gain in DFT. Band edges are those of the unstrained bulk crystals in HSE06, plus any spin–orbit shift from r²SCAN in VASP, lined up by the atoms' potentials in each slab's middle, and followed to the interface along any field there.", "check_against_measurements": {"summary": "The valence offsets were compared with published measurements on 103 pairs, whatever face was measured, and the conduction offsets on 40, many of them derived from measured gaps. They were 0.91 and 0.93 eV off (root mean square). Half of the valence offsets were within 0.38 eV, but 19 missed by over 1 eV, and the worst by 3.9 eV. Sorted afterwards, those with a face that is said to be made neutral by a partly filled plane, or with a warning of a field, did no better than predicting no change, and those with a gap of over 6 eV were about 1.2 eV off. The work and the dipole are unchecked. About a fifth of the library was added after this comparison: most of its magnets, ordered alloys and semimetals, every crystal of over 24 atoms, and those with Pr, Nd or a noble gas.", "properties": {"valence offset": {"bar": "missed, with a mean error in a change of 0.92 eV, against a bar of 0.35 and 1.76 for predicting no change", "least_change_taken_as_resolved": "0.95 eV"}, "conduction offset": {"bar": "missed, with a mean error in a change of 0.70 eV, against a bar of 0.35 and 1.42 for predicting no change", "least_change_taken_as_resolved": "0.95 eV"}}}, "known_limit": "Our DFT code often warns that a k-mesh, which is shifted off Γ, lacks the crystal's symmetry. For 107 bulk crystals with that warning, the HSE06 gaps were within 0.1 eV of VASP's. Its effect on the slabs is untested.", "warnings": ["Nothing tests how far the two crystals would react in time, or whether this interface could be grown. Other faces, endings or oxygen contents can give very different values."], "caution": "Some of these results are doubtful; see the notes after them.", "substrate": {"formula": "Ba2PdF6", "space_group": "Cmce", "lattice_lengths_A": [17.05, 6.141, 6.14], "face": "(100)", "cells_in_the_ending": 1, "outer_planes_before_relaxing": "F₂, Ba₂ at 1.5 Å, F₄ at 2.9 Å (the cut goes through a plane of F₄, and leaves it partly filled, with F₂)", "on_the_relaxed_bare_face": "each element's outermost atom lies at a depth of 0.0 Å for F, 1.2 Å for Ba and 3.9 Å for Pd", "hse06_gap_eV": 4.02, "r2scan_rvv10_gap_without_spin_orbit_coupling_eV": 2.19, "spin_orbit_coupling_included": true, "bare_ionisation_energy_eV": 7.75, "bare_electron_affinity_eV": 3.73}, "film": {"formula": "GaSb", "space_group": "F-43m", "lattice_lengths_A": [6.11, 6.11, 6.11], "face": "(100)", "cells_in_the_ending": 2, "outer_planes_before_relaxing": "Ga, Sb₂ at 1.5 Å", "on_the_relaxed_bare_face": "each element's outermost atom lies at a depth of 0.0 Å for Ga and 0.1 Å for Sb", "note": "The lattice lengths are the unstrained crystal's, and the bare levels the strained film's.", "hse06_gap_eV": 0.61, "r2scan_rvv10_gap_without_spin_orbit_coupling_eV": 0.49, "spin_orbit_coupling_included": true, "bare_ionisation_energy_eV": 4.35, "bare_electron_affinity_eV": 3.74}, "fit": "2 cells of GaSb(100) on 1 of Ba₂PdF₆(100), with [001] along [001], in 37.7 Å² and 86 atoms; the film is strained by +0.5% and +0.5% in the plane and −0.4% along its normal", "values": {"valence_offset_eV": 3.2, "conduction_offset_eV": -0.21, "work_of_separation_J_per_m2": 1.1, "shortest_distance_across_A": 1.94, "interface_dipole_eV": -0.2, "alignment": "straddling (type I), with the lower conduction edge in GaSb and the higher valence edge in GaSb"}, "standard_errors": {}, "definitions": {"valence_offset_eV": "The film's valence edge less the substrate's.", "conduction_offset_eV": "The film's conduction edge less the substrate's.", "work_of_separation_J_per_m2": "The energy to part the interface into two relaxed slabs, with the film still strained.", "shortest_distance_across_A": "The shortest distance between an atom of the substrate and one of the film.", "interface_dipole_eV": "How far joining raises the film's levels against the substrate's, from where a common vacuum level puts them."}, "search": ["the learned potential PET-MAD, with D3's dispersion, relaxed 32 placings of 2 pairs of endings, and has a work of separation of 1.21 J/m² for this one", "Ba₂PdF₆ ends, before relaxing and in one cell of its face, in F₂, Ba₂ at 1.5 Å, F₄ at 2.9 Å (the cut goes through a plane of F₄, and leaves it partly filled, with F₂)", "GaSb(100) is made neutral by a partly filled outer plane, and ends, before relaxing and in 2 cells of its face, in Ga, Sb₂ at 1.5 Å"], "other_endings": ["in the same DFT with GaSb ending in Sb, Ga₂ at 1.5 Å, which ranks 0.41 J/m² behind: valence offset +3.11 eV, conduction offset −0.30 eV, dipole +0.31 eV and work of separation 0.93 J/m², with a bare ionisation energy of 4.94 eV for GaSb and Ga–F nearest across (its joined cell's furthest atom, of F, moved 0.88 Å; less sure, for a field in a slab, next to no gap in the joined cell and states deep in a bare slab's gap)"], "bonding": "shortest distance across 1.94 Å (Ga–F, the film's atom first); contacts within 1.17 times their covalent radii and 0.7 Å of both atoms' shortest: Ga–F 5.3 per nm² at 1.94 Å, Sb–Ba 10.6 per nm² at 3.88–3.90 Å", "structure": {"cell_A": [[6.14, 0.0, 0.0], [0.0, 6.141, 0.0], [0.0, 0.0, 64.0]], "symbols": "F F Ba Ba F F F F Pd Pd F F F F Ba Ba F F F F Ba Ba F F F F Pd Pd F F F F Ba Ba F F F F Ba Ba F F F F Pd Pd F F F F Ba Ba F F Ga Sb Sb Ga Ga Sb Sb Ga Ga Sb Sb Ga Ga Sb Sb Ga Ga Sb Sb Ga Ga Sb Sb Ga Ga Sb Sb Ga Ga Sb Sb Ga", "substrate_atoms": 54, "positions_from_the_learned_potential_A": [[4.66, 4.65, 7.78], [1.49, 1.49, 7.78], [3.07, 6.14, 9.0], [0.01, 3.07, 9.0], [4.07, 4.06, 10.41], [5.14, 1.0, 10.35], [2.09, 2.08, 10.41], [1.0, 5.14, 10.34], [3.07, 3.07, 11.79], [0.0, 0.0, 11.76], [2.08, 2.09, 13.17], [0.99, 5.16, 13.17], [4.06, 4.05, 13.17], [5.15, 0.98, 13.17], [3.07, 0.0, 14.5], [0.0, 3.07, 14.5], [4.6, 1.57, 16.03], [1.53, 1.5, 16.03], [1.53, 4.57, 16.03], [4.6, 4.64, 16.03], [3.07, 3.07, 17.56], [0.0, 0.0, 17.56], [4.06, 0.98, 18.89], [5.15, 4.05, 18.89], [2.08, 5.16, 18.89], [0.99, 2.09, 18.89], [3.07, 0.0, 20.29], [0.0, 3.07, 20.29], [2.08, 5.16, 21.7], [0.99, 2.09, 21.7], [4.06, 0.98, 21.7], [5.15, 4.05, 21.7], [3.07, 3.07, 23.03], [0.0, 0.0, 23.03], [4.6, 4.64, 24.56], [1.53, 4.57, 24.56], [1.53, 1.5, 24.56], [4.6, 1.57, 24.56], [3.07, 0.0, 26.08], [0.0, 3.07, 26.08], [4.02, 4.01, 27.42], [5.15, 0.99, 27.49], [2.04, 2.04, 27.51], [0.98, 5.15, 27.49], [3.06, 3.06, 28.85], [6.12, 6.13, 28.87], [2.13, 2.14, 30.36], [0.98, 5.1, 30.28], [4.06, 4.07, 30.24], [5.1, 0.98, 30.28], [3.03, 6.11, 31.45], [6.1, 3.04, 31.46], [0.93, 0.94, 32.69], [5.08, 5.09, 32.72], [3.02, 3.03, 56.22], [4.79, 4.79, 56.12], [1.26, 1.26, 56.12], [3.02, 6.09, 54.52], [6.09, 3.02, 54.52], [4.55, 1.49, 52.95], [1.49, 4.55, 52.95], [3.02, 3.02, 51.44], [6.09, 6.09, 51.44], [4.55, 4.55, 49.92], [1.48, 1.48, 49.92], [3.02, 6.09, 48.4], [6.09, 3.02, 48.4], [4.55, 1.48, 46.88], [1.48, 4.55, 46.88], [3.02, 3.02, 45.35], [6.09, 6.09, 45.35], [4.55, 4.55, 43.83], [1.48, 1.48, 43.83], [3.02, 6.09, 42.31], [6.09, 3.02, 42.31], [4.55, 1.48, 40.79], [1.48, 4.55, 40.79], [3.02, 3.02, 39.27], [6.09, 6.09, 39.27], [4.56, 4.57, 37.77], [1.47, 1.47, 37.77], [3.01, 6.09, 36.21], [6.09, 3.02, 36.21], [4.31, 1.73, 34.71], [1.72, 4.32, 34.7], [6.09, 6.1, 34.04]], "relaxed_positions_A": [[4.66, 4.65, 7.78], [1.49, 1.49, 7.78], [3.07, 6.14, 9.0], [0.01, 3.07, 9.0], [4.07, 4.06, 10.41], [5.14, 1.0, 10.35], [2.09, 2.08, 10.41], [1.0, 5.14, 10.34], [3.07, 3.07, 11.79], [0.0, 0.0, 11.76], [2.08, 2.09, 13.17], [0.99, 5.16, 13.17], [4.06, 4.05, 13.17], [5.15, 0.98, 13.17], [3.07, 0.0, 14.5], [0.0, 3.07, 14.5], [4.6, 1.57, 16.03], [1.53, 1.5, 16.03], [1.53, 4.57, 16.03], [4.6, 4.64, 16.03], [3.07, 3.07, 17.56], [0.0, 0.0, 17.56], [4.06, 0.98, 18.89], [5.15, 4.05, 18.89], [2.08, 5.16, 18.89], [0.99, 2.09, 18.89], [3.07, 0.0, 20.29], [0.0, 3.07, 20.29], [2.08, 5.16, 21.7], [0.99, 2.09, 21.7], [4.06, 0.98, 21.7], [5.15, 4.05, 21.7], [3.07, 3.07, 23.03], [0.0, 0.0, 23.03], [4.6, 4.64, 24.56], [1.53, 4.57, 24.56], [1.53, 1.5, 24.56], [4.6, 1.57, 24.56], [3.07, 0.0, 26.08], [0.0, 3.07, 26.08], [4.0, 4.0, 27.37], [5.14, 0.99, 27.44], [2.03, 2.03, 27.47], [0.99, 5.15, 27.44], [3.05, 3.06, 28.83], [6.12, 6.12, 28.86], [2.12, 2.13, 30.33], [0.99, 5.08, 30.27], [4.06, 4.07, 30.22], [5.08, 1.0, 30.26], [3.03, 6.11, 31.48], [6.1, 3.04, 31.48], [0.94, 0.95, 32.67], [5.08, 5.09, 32.69], [3.03, 3.03, 56.24], [4.79, 4.8, 56.14], [1.26, 1.27, 56.13], [3.02, 6.1, 54.53], [6.09, 3.03, 54.53], [4.55, 1.5, 52.97], [1.49, 4.56, 52.97], [3.02, 3.03, 51.46], [6.09, 6.1, 51.46], [4.56, 4.56, 49.93], [1.49, 1.49, 49.93], [3.02, 6.1, 48.41], [6.09, 3.03, 48.41], [4.56, 1.49, 46.89], [1.49, 4.56, 46.89], [3.02, 3.03, 45.37], [6.09, 6.1, 45.37], [4.56, 4.56, 43.85], [1.49, 1.49, 43.85], [3.02, 6.1, 42.32], [6.09, 3.03, 42.32], [4.56, 1.49, 40.8], [1.49, 4.56, 40.8], [3.02, 3.03, 39.28], [6.09, 6.1, 39.28], [4.57, 4.58, 37.77], [1.47, 1.48, 37.77], [3.02, 6.1, 36.23], [6.09, 3.03, 36.23], [4.32, 1.73, 34.69], [1.72, 4.33, 34.69], [6.09, 6.1, 34.01]], "largest_force_eV_per_A": 0.038}, "notes_on_the_results": {"warnings": ["The slab of Ba₂PdF₆ carries a field, by which its levels are put 0.17 eV lower at the interface than in its middle. The values are less sure for that.", "Ba₂PdF₆'s bare levels, and so the dipole, are those of its partly filled plane, and may be far from a real surface's. So may the line-up, where the crystals hardly bond.", "GaSb's bare levels, and so the dipole, are those of its partly filled plane, and may be far from a real surface's. So may the line-up, where the crystals hardly bond.", "The joined cell has next to no gap in r²SCAN, so the offsets depend on how the states there are filled.", "Alone, the slab of GaSb has rearranged, moving an atom of Ga by 1.3 Å, much as in the joined cell. Its bare levels are that slab's, and the work is measured against it."]}, "run_times": ["structure search with the learned potential PET-MAD and D3 (86 atoms): 199 s on 16 vCPUs (AMD EPYC).", "r²SCAN+rVV10 potentials and edges of a bulk crystal in our DFT code, 2 runs (2 to 18 atoms): 4 to 8 s each on 16 vCPUs (AMD EPYC).", "HSE06 band edges of a bulk crystal in our DFT code, 2 runs (2 to 18 atoms): 8 to 13 s each on 16 vCPUs (AMD EPYC).", "r²SCAN+rVV10 relaxation of a slab in our DFT code, 5 runs (32 to 86 atoms): 124 to 670 s each on 16 vCPUs (Intel Xeon).", "r²SCAN+rVV10 single point of a slab in our DFT code, 5 runs (32 to 86 atoms): 29 to 296 s each on 16 vCPUs (Intel Xeon)."]}